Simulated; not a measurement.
{"subject": "Segregation of Ti to the Σ11 (113)[1-10] symmetric tilt boundary of Rh (fcc)", "series": ["Guests at the Σ11 (113)[1-10] symmetric tilt boundary of Rh (fcc), in which the guest changes", "Ti at the grain boundaries of Rh (fcc), in which the boundary changes", "Ti at the Σ11 (113)[1-10] symmetric tilt boundary of fcc metals, in which the host changes"], "method": "Plane-wave PAW r²SCAN, at a cutoff of 450 eV, with no spin–orbit coupling, zero-point energy or entropy. The periodic cell has 168 sites and one guest for every 0.84 nm² of the boundary, 8.9 Å from its images. Its size is fixed, and its second boundary, whose atoms are held, is 13.9 Å away. The learned potential PET-MAD proposed forms at the boundary from 19 starts. r²SCAN relaxed 4 of those forms, mostly the likeliest to be lowest. The perfect crystal, in a cell of 108 sites, was searched likewise. The starts had the guest both on sites and in holes, and an atom that it replaces goes to the perfect crystal. A guest beside a vacancy wasn't tried, and a large one may lie lower there. Relaxations ran to 0.015 eV/Å, looser than the program's default, on 5 k-points with a Gaussian smearing of 0.25 eV. Each energy is a single point on 24 k-points, at a smearing of 0.15 eV, with a search for lower electronic states, extrapolated to no smearing. In those the program solves a few k-points and interpolates to the rest, which isn't its default, and the search's trials take a coarser mesh. The other cells' meshes are about as dense. The other methods are such single points on r²SCAN's lowest structures, scaled to their own volume of Rh: PBEsol (360 eV, lengths × 0.9943) and RPBE (360 eV, lengths × 1.0142). Neighbours are an element's atoms up to 1.25 times as far as its nearest. A segregation energy is a form's energy less that of the guest's lowest form in the perfect crystal, so a negative one means that the boundary binds it. Whether the guest would dissolve or precipitate isn't tested.", "known_errors": "In our tests on 14 cases in metals, twice the area moved the lowest segregation energy by 0.04 eV on average (6% of the mean size, and at most 0.20 eV), and the change in the work of separation by 0.05 eV on average (5% of the mean size, and at most 0.39 eV). Harder searches on other potentials found a form over 0.05 eV lower, in the bulk or at the boundary, in none of 40 random cases, and on the faces in 1 of 40.", "lab_check": "This sort missed its lab check, of segregation energies in metals. Differences between guests' enthalpies in one metal were off by 0.43 eV, or 139% of their measured size. The median of three of our higher-energy boundaries stood for a polycrystal. Ours is the lowest site's energy at 0 K, while a measurement is made hot, and averages over many sites.", "clean_boundary": {"method": "r²SCAN", "crystal": "fcc", "sigma": 11, "disorientation_deg": 50.48, "energy_J_m2": 0.515, "excess_volume_A": 0.12, "work_of_separation_J_m2": 4.86, "roomiest_hole_radius_A": 2.05, "roomiest_hole_radius_in_the_bulk_A": 1.9, "repeat_in_coincidence_cells": 1, "found_by": "A search of 3,020 trials on interatomic potentials, ranked by the learned PET-MAD, varied the grains' slide, the boundary's number of atoms and its repeat, at the crystal's composition. r²SCAN relaxed the lowest candidates, and this is the lowest of those that ended soundly, or the simplest that ties with it."}, "in_the_perfect_crystal": [{"form": "in place of Rh", "r²SCAN": {"site_without_the_guest": {"neighbours": "12 Rh at a mean 2.69 Å", "Voronoi_volume_A3": 13.7}, "guest_to_neighbours_A": {"Rh": [2.67, 2.68, 2.68, 2.68, 2.68, 2.68, 2.68, 2.68, 2.68, 2.68, 2.68, 2.68]}, "guest_Voronoi_volume_A3": 13.5, "largest_move_of_the_host_A": 0.03, "guest_Bader_charge_e": 1.55}}], "at_the_boundary": [{"form": "in place of Rh, 1.3 Å from the plane", "such_places_per_nm2": 16.7, "r²SCAN": {"site_without_the_guest": {"neighbours": "11 Rh at a mean 2.67 Å", "Voronoi_volume_A3": 14.1}, "guest_to_neighbours_A": {"Rh": [2.46, 2.65, 2.65, 2.65, 2.67, 2.67, 2.68, 2.68, 2.72, 2.72, 2.74]}, "guest_Voronoi_volume_A3": 13.9, "largest_move_of_the_host_A": 0.05, "guest_Bader_charge_e": 1.54, "segregation_energy_eV": -0.05}}, {"form": "in place of Rh, 3.5 Å from the plane (the tightest site)", "such_places_per_nm2": 16.7, "r²SCAN": {"site_without_the_guest": {"neighbours": "12 Rh at a mean 2.68 Å", "Voronoi_volume_A3": 13.6}, "guest_to_neighbours_A": {"Rh": [2.64, 2.64, 2.67, 2.67, 2.67, 2.68, 2.68, 2.68, 2.68, 2.69, 2.69, 2.69]}, "guest_Voronoi_volume_A3": 13.5, "largest_move_of_the_host_A": 0.04, "guest_Bader_charge_e": 1.55, "segregation_energy_eV": 0.02}}, {"form": "in place of Rh, 2.3 Å from the plane", "such_places_per_nm2": 16.7, "r²SCAN": {"site_without_the_guest": {"neighbours": "12 Rh at a mean 2.69 Å", "Voronoi_volume_A3": 13.8}, "guest_to_neighbours_A": {"Rh": [2.62, 2.62, 2.62, 2.68, 2.68, 2.7, 2.7, 2.7, 2.7, 2.71, 2.72, 2.72]}, "guest_Voronoi_volume_A3": 13.6, "largest_move_of_the_host_A": 0.04, "guest_Bader_charge_e": 1.55, "segregation_energy_eV": 0.03}}, {"form": "in place of Rh, on the plane (the roomiest site)", "such_places_per_nm2": 8.35, "r²SCAN": {"site_without_the_guest": {"neighbours": "12 Rh at a mean 2.73 Å", "Voronoi_volume_A3": 14.5}, "guest_to_neighbours_A": {"Rh": [2.68, 2.68, 2.68, 2.69, 2.69, 2.69, 2.69, 2.69, 2.78, 2.78, 2.78, 2.78]}, "guest_Voronoi_volume_A3": 14.4, "largest_move_of_the_host_A": 0.03, "guest_Bader_charge_e": 1.56, "segregation_energy_eV": 0.05}}], "lowest_form": {"segregation_energy_eV": {"r²SCAN": -0.05, "PBEsol": -0.06, "RPBE": -0.04}, "agreement": "In PBEsol the boundary binds the guest. In r²SCAN and RPBE the value is within 0.05 eV of zero. They span 0.02 eV, or 33% of the largest."}, "cohesion": {"method": "The cell is parted at the weakest cut that was found for the clean boundary (others may be as weak) by 13 Å of vacuum, with a dipole correction, and relaxed. The change in the work of separation is the guest's energy on the faces less that in its lowest form at the boundary (Rice and Wang's measure), so a positive one strengthens it and a negative one embrittles it. This is ideal brittle parting, with no plasticity, and it matters only as far as the guest gathers there. r²SCAN relaxed 3 of the potential's forms on the faces.", "lab_check": "This sort passed its lab check, of the sign of a guest's effect on cohesion in metals. Most of those measurements are loose, and the size of the change is unchecked.", "with_the_guest_in_its_lowest_form_on_or_just_under_either_face": {"form": "in place of Rh, 2.1 Å beneath the outermost plane of a face", "r²SCAN": {"site_without_the_guest": {"neighbours": "12 Rh at a mean 2.67 Å", "Voronoi_volume_A3": 13.5}, "guest_to_neighbours_A": {"Rh": [2.54, 2.54, 2.66, 2.66, 2.67, 2.67, 2.68, 2.7, 2.7, 2.7, 2.71, 2.71]}, "guest_Voronoi_volume_A3": 13.3, "largest_move_of_the_host_A": 0.05, "guest_Bader_charge_e": 1.56, "change_in_work_function_eV": -0.02, "segregation_energy_eV": -0.11}, "change_in_work_of_separation_eV_per_guest": {"r²SCAN": -0.06, "PBEsol": -0.06, "RPBE": -0.06}, "at_this_coverage": {"r²SCAN": {"J_m2": -0.01, "percent_of_the_clean_work": -0.2}}, "agreement": "The methods agree on the sign. In r²SCAN, PBEsol and RPBE it lowers the work of separation of the boundary. They span 0.00 eV, or 0% of the largest."}, "with_the_guest_left_where_that_cut_finds_it": {"form": "in place of Rh, 0.9 Å beneath the outermost plane of a face", "r²SCAN": {"site_without_the_guest": {"neighbours": "10 Rh at a mean 2.68 Å"}, "guest_to_neighbours_A": {"Rh": [2.56, 2.56, 2.6, 2.69, 2.69, 2.71, 2.71, 2.73, 2.73, 2.74]}, "guest_Voronoi_volume_A3": 17.4, "largest_move_of_the_host_A": 0.08, "guest_Bader_charge_e": 1.53, "change_in_work_function_eV": -0.06, "segregation_energy_eV": 0.03}, "change_in_work_of_separation_eV_per_guest": {"r²SCAN": 0.08, "PBEsol": 0.06, "RPBE": 0.09}, "at_this_coverage": {"r²SCAN": {"J_m2": 0.02, "percent_of_the_clean_work": 0.3}}, "agreement": "The methods agree on the sign. In r²SCAN, PBEsol and RPBE it raises the work of this parting, which isn't the easiest. They span 0.03 eV, or 33% of the largest."}}, "structure": {"about": "The lowest form at the boundary, relaxed in r²SCAN, in Å, from the guest outwards. The boundary is normal to z.", "cell": [[9.406, 4.457, 0.0], [0.0, 8.913, 0.0], [0.0, 0.0, 27.75]], "atoms": "Ti 0.00 0.00 0.00; Rh 0.00 0.04 2.46; Rh 0.00 -2.41 -1.09; Rh 1.34 2.02 -1.09; Rh -1.34 2.02 -1.09; Rh -1.33 -0.40 -2.28; Rh 1.33 -0.41 -2.28; Rh 2.68 0.00 -0.05; Rh -2.68 0.00 -0.05; Rh 1.37 -2.01 1.21; Rh -1.37 -2.01 1.21; Rh 0.00 2.45 1.22; Rh 2.68 0.01 2.49; Rh -2.69 0.01 2.49; Rh -2.68 -2.42 -1.11; Rh 2.68 -2.42 -1.11; Rh 0.00 1.62 -3.42; Rh 2.68 2.43 1.22; Rh -2.69 2.43 1.22; Rh 0.00 -2.42 3.53; Rh -1.34 2.03 3.55; Rh 1.34 2.03 3.55; Rh 0.00 4.03 -2.29; Rh 0.00 -0.80 -4.56; Rh -1.34 -2.83 -3.43; Rh 1.34 -2.83 -3.43; Rh -2.68 1.62 -3.42; Rh -4.03 2.03 -1.10; Rh 2.68 1.62 -3.42; Rh 4.03 2.03 -1.10; Rh -1.34 -4.45 -0.05; Rh -4.02 -0.40 -2.29; Rh 4.03 -0.40 -2.29; Rh 1.34 4.47 -0.05; Rh 4.04 -2.02 1.22; Rh -4.04 -2.02 1.22; Rh 1.35 -0.41 4.74; Rh -1.35 -0.41 4.74; Rh -2.68 -2.42 3.55; Rh 2.68 -2.42 3.55; Rh -1.35 -4.44 2.49; Rh 1.34 4.47 2.49; Rh -2.70 -0.81 -4.59; Rh 2.70 -0.81 -4.59; Rh 2.69 4.07 -2.30; Rh -4.03 2.03 3.54; Rh 4.03 2.03 3.54; Rh -4.01 -4.44 -0.05; Rh -1.34 1.21 -5.72; Rh 1.34 1.22 -5.72; Rh -4.03 -2.83 -3.42; Rh -2.69 -4.84 -2.30; Rh -1.34 3.65 -4.57; Rh 4.01 4.47 -0.05; Rh 1.35 3.65 -4.57; Rh 0.00 1.62 5.87; Rh 4.03 -0.41 4.72; Rh -4.03 -0.41 4.72; Rh 0.00 4.05 4.73; Rh -4.03 -4.45 2.48; Rh 4.02 4.47 2.48; Rh 0.00 -3.24 -5.71; Rh 1.34 -2.83 5.86; Rh -1.34 -2.83 5.86; Rh -2.69 1.62 5.87; Rh 2.69 1.62 5.87; Rh 2.69 4.05 4.73; Rh 0.00 -0.81 7.01; Rh 1.34 -1.22 -6.87; Rh -1.34 -1.22 -6.87; Rh -2.68 -3.24 -5.72; Rh -4.03 1.22 -5.72; Rh 4.03 1.22 -5.72; Rh 4.03 3.65 -4.57; Rh -2.69 -4.86 4.73; Rh -2.69 -0.81 7.01; Rh 2.69 -0.81 7.01; Rh 0.00 3.24 -6.86; Rh -4.03 -2.83 5.87; Rh -1.34 3.65 7.01; Rh 1.35 3.65 7.01; Rh 0.00 0.81 -8.01; Rh -4.03 -1.22 -6.86; Rh 4.03 -1.22 -6.86; Rh 2.69 3.24 -6.87; Rh -4.03 -5.27 -4.57; Rh 4.03 6.08 -3.42; Rh -1.34 1.22 8.16; Rh 1.34 1.22 8.16; Rh -2.69 0.81 -8.01; Rh 2.69 0.81 -8.01; Rh 2.69 5.67 -5.72; Rh 0.00 -3.24 8.16; Rh 4.03 3.65 7.01; Rh -1.34 -3.65 -8.01; Rh 1.34 -3.65 -8.01; Rh -2.69 -3.24 8.16; Rh -4.03 1.22 8.16; Rh 4.03 1.22 8.16; Rh 0.00 -1.61 -9.15; Rh -2.69 -5.67 -6.87; Rh 4.03 6.08 5.87; Rh 1.34 -1.22 9.30; Rh -1.34 -1.22 9.30; Rh -4.03 -5.26 7.01; Rh -2.69 -1.62 -9.15; Rh -1.34 2.84 -9.15; Rh 2.69 -1.62 -9.15; Rh 1.35 2.84 -9.15; Rh -4.03 -3.65 -8.01; Rh 0.00 3.24 9.30; Rh 4.03 -1.21 9.30; Rh -4.03 -1.21 9.30; Rh 2.69 3.24 9.30; Rh 2.69 5.67 8.16; Rh 4.04 2.84 -9.15; Rh 4.03 5.26 -8.01; Rh -1.34 0.41 -10.33; Rh 1.34 0.41 -10.33; Rh 0.00 0.81 10.45; Rh -2.69 0.81 10.45; Rh 2.69 0.81 10.45; Rh -4.03 0.41 -10.33; Rh 0.00 -4.05 -10.33; Rh 4.03 0.41 -10.33; Rh -1.34 -3.65 10.45; Rh 1.34 -3.65 10.45; Rh -2.69 -5.67 9.30; Rh -2.69 -4.05 -10.33; Rh 0.00 2.42 -11.39; Rh -1.34 -2.03 -11.39; Rh 1.35 -2.03 -11.39; Rh -4.03 -6.07 -9.15; Rh 0.00 -1.61 11.59; Rh 2.69 4.86 -10.33; Rh -4.03 -3.65 10.45; Rh -2.69 2.42 -11.39; Rh 2.69 2.42 -11.39; Rh -2.69 -1.61 11.59; Rh 2.69 -1.61 11.59; Rh 1.34 2.84 11.59; Rh -1.34 2.84 11.59; Rh -4.03 -2.03 -11.39; Rh 4.03 -2.03 -11.39; Rh 4.03 5.27 10.45; Rh 4.03 2.84 11.59; Rh 0.00 0.00 -12.66; Rh 1.34 0.40 12.77; Rh -1.34 0.40 12.77; Rh -2.69 -0.01 -12.66; Rh 2.69 0.00 -12.66; Rh -4.03 0.40 12.77; Rh 0.00 -4.05 12.77; Rh 4.03 0.40 12.77; Rh 1.35 4.45 -12.66; Rh -1.34 -4.46 -12.66; Rh -2.69 -4.05 12.77; Rh -4.03 -6.07 11.59; Rh 2.69 4.86 12.77; Rh 4.03 4.45 -12.66; Rh -4.03 -4.46 -12.66; Rh 0.00 2.42 13.83; Rh -1.34 -2.03 13.83; Rh 1.35 -2.03 13.83; Rh -2.69 2.42 13.83; Rh 2.69 2.42 13.83; Rh -4.03 -2.03 13.83; Rh 4.03 -2.03 13.83"}, "run_times": ["relaxations with the learned potential PET-MAD, which propose the guest's sites, 3 runs (108 to 168 atoms): 91 to 335 s each on 16 vCPUs (AMD EPYC).", "r²SCAN relaxation, 4 runs (108 to 109 atoms): 90 to 241 s each on 8 vCPUs (AMD EPYC).", "r²SCAN single point, with a search for lower electronic states, in the DFT code, 7 runs (108 to 168 atoms): 33 to 265 s each on one H200.", "PBEsol stresses of the perfect crystal, for its lattice, in the DFT code (1 atoms): 6 s on 16 vCPUs (AMD EPYC).", "PBEsol single point, with a search for lower electronic states, in the DFT code, 2 runs (108 atoms): 144 to 244 s each on 8 vCPUs (AMD EPYC).", "RPBE stresses of the perfect crystal, for its lattice, in the DFT code (1 atoms): 5 s on 16 vCPUs (AMD EPYC).", "RPBE single point, with a search for lower electronic states, in the DFT code, 2 runs (108 atoms): 247 to 356 s each on 8 vCPUs (AMD EPYC).", "r²SCAN relaxation, 3 runs (168 atoms): 15 to 20 s each on one H200.", "r²SCAN relaxation, 7 runs (168 atoms): 253 to 661 s each on 16 vCPUs (AMD EPYC).", "r²SCAN relaxation (168 atoms): 14 s on one H100.", "r²SCAN single point, with a search for lower electronic states, in the DFT code, 3 runs (168 atoms): 72 to 265 s each on one H100.", "PBEsol single point, with a search for lower electronic states, in the DFT code, 3 runs (168 atoms): 33 to 40 s each on one H200.", "PBEsol single point, with a search for lower electronic states, in the DFT code, 2 runs (168 atoms): 33 to 45 s each on one H100.", "RPBE single point, with a search for lower electronic states, in the DFT code, 2 runs (168 atoms): 36 to 45 s each on one H200.", "RPBE single point, with a search for lower electronic states, in the DFT code, 3 runs (168 atoms): 42 to 52 s each on one H100."]}